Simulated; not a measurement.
{"property": "nucleation of a metal on a surface: a small cluster, flat against heaped", "metal": "Mn", "atoms": 4, "substrate": "monolayer MoS₂", "series": ["Mn clusters on monolayer MoS₂, by the number of atoms", "Clusters of 4 atoms on monolayer MoS₂, by the metal", "Clusters of 4 Mn atoms, by the substrate"], "slab": "It's one free-standing layer. Its cell has 48 atoms.", "method": "Plane-wave PAW DFT in our DFT code, with a dipole correction, a 2×2 k-mesh and 0.03 eV of Gaussian smearing, from which the energies are extrapolated to none. r²SCAN+rVV10 (cutoff 510 eV) chose the structures. PBEsol (420 eV) and rev-vdW-DF2 (420 eV) relaxed those again wherever they give a value, with no wider search. Each of these has its own lattice constant. HSE06+D3(BJ) (420 eV) gives single points on r²SCAN+rVV10's structures. r²SCAN+rVV10 in VASP (600 eV) gives single points on r²SCAN+rVV10's structures, for which two starts of the spins were tried. In our DFT code each final energy had a search for lower electronic states with collinear spins, which doesn't try every magnetic order. There is no spin–orbit, zero-point or thermal term, and no vibrations were calculated. The free atom is in each method's lowest state, which needn't be the real atom's.", "search": "The learned potentials PET-MAD-S v1.6.0 and PET-OMat-S v1.0.0 (with D3) and a third one relaxed 470 random, grown and altered starts, and any that split or came within 4.3 Å of its periodic image was dropped. r²SCAN+rVV10 at 450 eV on a 1×1 k-mesh shifted off Γ began to relax 19 of their low structures, and went on with 9, of which 5 had the full settings. A potential also chose some of the relaxations' steps, but every structure here ends on DFT's own forces (at most 0.06 eV/Å, or 0.08 in the other relaxed methods). In PBEsol and rev-vdW-DF2 the lone adatom is a lower one, at another site or spin than the one that is printed, from a separate search for its diffusion in the same cell. The clusters had no such search, so that is left out of the agreement on the binding's sign.", "definitions": "A cluster is heaped if an atom sits on top of others, or stands over 1.2 Å above one and clearly further from the slab, so an upright one counts. Any other is called flat, and can be tilted, puckered or even three-dimensional. Either may be a saddle. One under which a bond of the slab has parted counts apart, as reacted. Reactions, alloying and defects weren't searched for. But for their difference, the energies are of the lower of flat and heaped, and a positive binding is a gain.", "known_errors": "This method missed our own marks against measurements. In r²SCAN+rVV10, dimers' binding on metals had a median error of 47% (0.09 eV; always guessing the measured median gives 34%), too strong in 6 of 14, with the right sign in 10 of 11 changes over 0.1 eV. Lone atoms' binding, nearly all on metals, had a median error of 26% (0.53 eV; always guessing the measured median gives 15%), too strong in 21 of 26, with the right sign in 48 of 62 changes over 0.1 eV. Whether the flat cluster of six is the lower gave the observed wetting in 50 of 59 pairs, and wrongly said 'wets' in 9 and 'does not wet' in 0, while guessing that metals alone are wetted gets 50. No nitride, silica or passivated face was among these. A search of twice the effort from another seed, on 25 random pairs of this sort, ended over 0.1 eV lower for 8 of 129 structures and as much higher for 1 (by at most 1.2 eV, or 11% of that one's binding against free atoms). It found 6 forms that the first hadn't, and missed 3. With a denser mesh (and a metal one layer thicker) or a wider sheet, the binding per atom of 12 clusters of four against free atoms moved by at most 0.09 eV (2%). Heaped less flat moved by at most 0.11 eV (10% of its mean size), but for one case whose new search missed the lowest heap, by 2.0 eV.", "doubts": ["Some of these results are doubtful; see the notes after them."], "energies_eV": {"heaped less flat, for the whole cluster (positive if flat is lower)": {"r²SCAN+rVV10": -0.22, "PBEsol": -0.33, "rev-vdW-DF2": -0.69, "HSE06+D3(BJ)": 0.2, "r²SCAN+rVV10 in VASP": -0.21}, "binding per atom, against lone adatoms": {"r²SCAN+rVV10": 0.73, "PBEsol": 0.81, "rev-vdW-DF2": 0.88, "HSE06+D3(BJ)": 0.52}, "binding of the last atom, against a lone adatom": {"r²SCAN+rVV10": 1.1, "PBEsol": 0.94, "rev-vdW-DF2": 1.52}, "binding per atom, against free atoms": {"r²SCAN+rVV10": 1.78, "PBEsol": 2.47, "rev-vdW-DF2": 2.03, "HSE06+D3(BJ)": 1.45, "r²SCAN+rVV10 in VASP": 1.78}, "binding against two clusters, of 2 and 2 atoms": {"r²SCAN+rVV10": 1.52, "PBEsol": 1.68, "rev-vdW-DF2": 2.08, "HSE06+D3(BJ)": 1.45}}, "agreement_on_the_sign": {"heaped less flat, for the whole cluster (positive if flat is lower)": "the methods disagree", "binding per atom, against lone adatoms": "all 2 methods agree"}, "changes_of_form": ["The methods' values for the flat cluster are of unlike magnetic states, whose atoms' moments sum to 8.9 μB in r²SCAN+rVV10, 11.9 μB in PBEsol, 5.8 μB in rev-vdW-DF2 and 9.1 μB in HSE06+D3(BJ).", "The methods' values for the heaped cluster are of unlike magnetic states, whose atoms' moments sum to 0.9 μB in r²SCAN+rVV10, 3.7 μB in PBEsol, 5.2 μB in rev-vdW-DF2 and 0.6 μB in HSE06+D3(BJ)."], "reacted_over_the_lowest_intact_in_r²SCAN+rVV10_eV": -2.22, "structures_in_r²SCAN+rVV10": {"surface_cell_ang": [[12.69, 0.0], [6.34, 10.99]], "flat": {"shape": "planar", "raised_atoms": 0, "distances_between_neighbours_ang": [2.71, 2.83, 2.83, 2.88, 2.88], "each_atom's_nearest_in_the_slab_ang": ["S 2.43, S 2.56, S 2.69", "S 2.38, S 2.58, S 2.58", "S 2.39, S 2.39, S 2.62", "S 2.43, S 2.56, S 2.69"], "heights_over_the_clean_slab's_highest_atom_but_H_ang": [1.8, 1.73, 1.64, 1.81], "largest_move_of_a_slab_atom_but_H_ang": 0.09, "bader_charge_e": 2.24, "atoms'_Hirshfeld_moments_muB": [4.4, 4.6, -4.5, 4.4], "moment_of_the_cell_muB": 10.0, "highest_filled_and_lowest_empty_level_on_the_mesh_from_the_vacuum_eV": [-3.94, -3.78], "binding_within_the_cluster_lifted_off_and_frozen_eV": 3.34, "binding_of_that_frozen_cluster_to_the_slab_eV": 3.55, "distance_to_its_periodic_image_ang": 8.7, "atoms_from_its_middle_ang": ["Mn 1.36 -0.02 0.06", "Mn 0.00 2.52 -0.02", "Mn 0.00 -2.49 -0.10", "Mn -1.36 -0.01 0.06"], "nearest_slab_atoms_ang": ["S 0.00 0.88 -1.74", "S 1.66 -1.84 -1.70", "S -1.66 -1.84 -1.70", "S 1.58 3.64 -1.72", "S -1.59 3.64 -1.72", "S 0.00 -4.58 -1.69", "S 3.15 0.87 -1.74", "S -3.15 0.87 -1.74", "Mo 0.00 -2.76 -3.31", "Mo 0.00 2.75 -3.33"]}, "heaped": {"shape": "three-dimensional", "raised_atoms": 1, "distances_between_neighbours_ang": [2.61, 2.65, 2.65, 2.8, 2.8, 2.87], "each_atom's_nearest_in_the_slab_ang": ["S 2.27, S 2.36, S 2.47", "S 3.87", "S 2.47, S 2.47, S 2.83", "S 2.27, S 2.36, S 2.47"], "heights_over_the_clean_slab's_highest_atom_but_H_ang": [1.51, 3.68, 1.86, 1.51], "largest_move_of_a_slab_atom_but_H_ang": 0.25, "bader_charge_e": 1.89, "atoms'_Hirshfeld_moments_muB": [4.0, -4.6, -4.3, 4.0], "moment_of_the_cell_muB": -2.0, "highest_filled_and_lowest_empty_level_on_the_mesh_from_the_vacuum_eV": [-3.84, -3.51], "binding_within_the_cluster_lifted_off_and_frozen_eV": 4.2, "binding_of_that_frozen_cluster_to_the_slab_eV": 2.9, "distance_to_its_periodic_image_ang": 9.8, "atoms_from_its_middle_ang": ["Mn -1.34 0.88 -0.63", "Mn -0.18 -0.11 1.54", "Mn 1.43 0.83 -0.28", "Mn 0.09 -1.61 -0.63"], "nearest_slab_atoms_ang": ["S -1.62 -0.93 -1.96", "S 1.78 -0.83 -2.09", "S 0.17 1.96 -2.09", "S 0.12 -3.60 -2.09", "S -3.06 1.90 -2.09", "S 3.28 1.90 -2.14", "Mo 0.11 -1.74 -3.68", "Mo -1.46 0.96 -3.68"]}, "reacted": {"shape": "three-dimensional", "distances_between_neighbours_ang": [2.52, 2.63, 2.96, 2.98], "each_atom's_nearest_in_the_slab_ang": ["S 2.32", "S 2.35, S 2.56, Mo 2.63, S 2.66, Mo 2.69", "S 2.41, S 2.47, S 2.49", "S 2.28, S 2.32, S 2.44"], "heights_over_the_clean_slab's_highest_atom_but_H_ang": [3.01, 0.42, 1.55, 1.44], "slab_bonds_parted": {"Mo–S": 3}, "largest_move_of_a_slab_atom_but_H_ang": 2.71, "bader_charge_e": 2.79, "atoms'_Hirshfeld_moments_muB": [4.9, 3.9, -4.3, -3.9], "moment_of_the_cell_muB": 0.0, "highest_filled_and_lowest_empty_level_on_the_mesh_from_the_vacuum_eV": [-4.38, -4.02], "distance_to_its_periodic_image_ang": 9.1, "atoms_from_its_middle_ang": ["Mn -0.94 -0.31 1.41", "Mn -0.53 1.92 -1.19", "Mn 0.03 -2.12 -0.06", "Mn 1.43 0.51 -0.16"], "nearest_slab_atoms_ang": ["S 0.03 1.78 1.09", "S 1.66 -1.28 -1.63", "S 3.14 1.48 -1.61", "S 0.00 -4.04 -1.63", "S -1.59 -1.14 -1.66", "S -1.58 4.20 -1.68", "Mo -0.04 3.37 -3.33", "S -3.12 1.54 -1.66", "Mo -1.61 0.64 -3.29", "Mo 1.55 0.56 -3.19", "S 1.52 4.20 -1.69", "Mo 0.01 -2.16 -3.19"]}}, "states_in_HSE06+D3(BJ)": {"flat": {"moment_of_the_cell_muB": 10.0, "highest_filled_and_lowest_empty_level_on_the_mesh_from_the_vacuum_eV": [-4.0, -3.44]}, "heaped": {"moment_of_the_cell_muB": -2.0, "highest_filled_and_lowest_empty_level_on_the_mesh_from_the_vacuum_eV": [-3.86, -3.29]}, "clean slab": {"band_edges_from_the_vacuum_on_a_3x3_mesh_through_Gamma_eV": [-6.38, -4.23]}, "D3's_part_of_heaped_less_flat_which_can_jump_with_coordination_eV": 0.23}, "lone_adatom": {"binding_against_the_free_atom_eV": {"r²SCAN+rVV10": 1.05, "PBEsol": 1.66, "rev-vdW-DF2": 1.15, "HSE06+D3(BJ)": 0.93}, "in_r²SCAN+rVV10": {"each_atom's_nearest_in_the_slab_ang": ["S 2.50, S 2.50, S 2.50"], "heights_over_the_clean_slab's_highest_atom_but_H_ang": [1.68], "largest_move_of_a_slab_atom_but_H_ang": 0.07, "bader_charge_e": 0.77, "atoms'_Hirshfeld_moments_muB": [5.2], "moment_of_the_cell_muB": 5.0, "highest_filled_and_lowest_empty_level_on_the_mesh_from_the_vacuum_eV": [-4.05, -3.93]}}, "free_atom's_unpaired_electrons": {"r²SCAN+rVV10": 5.0, "PBEsol": 5.0, "rev-vdW-DF2": 5.0, "HSE06+D3(BJ)": 5.0, "r²SCAN+rVV10 in VASP": 5.0}, "clean_slab_in_r²SCAN+rVV10": {"band_edges_from_the_vacuum_on_a_3x3_mesh_through_Gamma_eV": [-6.16, -4.39]}, "other_runs": "Those of the lone adatom, the clean slab and the other references are in this pair's record of two atoms, and each smaller cluster's in its own.", "notes_on_the_results": {"doubts": ["With 2, 3 and 4 Mn a reacted structure lies lower in r²SCAN+rVV10, so the intact ones that the energies use are only metastable."]}, "run_times": ["relaxations with a learned potential, and not DFT, 5 runs (52 atoms): 1 to 17 s each on one shared H100.", "search for a cluster's structures on the learned potential PET-MAD-S v1.6.0 (52 atoms): 319 s on 8 vCPUs (Intel Xeon).", "search for a cluster's structures on the learned potential PET-OMat-S v1.0.0 (52 atoms): 310 s on 8 vCPUs (AMD EPYC).", "r²SCAN+rVV10 points of a first look at a cluster, in our DFT code, 11 runs (52 atoms): 91 to 349 s each on 8 vCPUs (AMD EPYC, Intel Xeon).", "r²SCAN+rVV10 points of a first look at a cluster (first steps chosen on PET-MAD-S v1.6.0, corrected to them), in our DFT code, 4 runs (52 atoms): 126 to 395 s each on 8 vCPUs (AMD EPYC, AMD EPYC 9755, Intel Xeon).", "r²SCAN+rVV10 points of a first look at a cluster (first steps chosen on PET-OMat-S v1.0.0, corrected to them), in our DFT code, 4 runs (52 atoms): 109 to 369 s each on 8 vCPUs (AMD EPYC, Intel Xeon).", "r²SCAN+rVV10 points that relax a cluster, in our DFT code, 5 runs (52 atoms): 207 to 494 s each on 8 vCPUs (AMD EPYC, Intel Xeon).", "r²SCAN+rVV10 points that relax a cluster (first steps chosen on PET-OMat-S v1.0.0, corrected to them), in our DFT code, 3 runs (52 atoms): 125 to 972 s each on 8 vCPUs (AMD EPYC 9755, Intel Xeon).", "r²SCAN+rVV10 points that relax a cluster (first steps chosen on PET-MAD-S v1.6.0, corrected to them), in our DFT code (52 atoms): 799 s on 8 vCPUs (Intel Xeon).", "r²SCAN+rVV10 points that relax a cluster, with the search for lower states, in our DFT code, 4 runs (52 atoms): 463 to 1,268 s each on 16 vCPUs (AMD EPYC, Intel Xeon).", "r²SCAN+rVV10 points that relax a cluster, with the search for lower states (first steps chosen on PET-MAD-S v1.6.0, corrected to them), in our DFT code (52 atoms): 1,058 s on 16 vCPUs (Intel Xeon).", "PBEsol points that relax a cluster, with the search for lower states, in our DFT code, 4 runs (52 atoms): 166 to 524 s each on 16 vCPUs (AMD EPYC, AMD EPYC 9755, Intel Xeon).", "rev-vdW-DF2 points that relax a cluster, with the search for lower states, in our DFT code, 4 runs (52 atoms): 283 to 1,341 s each on 16 vCPUs (AMD EPYC, Intel Xeon).", "HSE06+D3(BJ) single point of a cluster on its slab, with the search for lower states, in our DFT code, 2 runs (52 atoms): 1,701 to 2,216 s each on 32 vCPUs (Intel Xeon).", "r²SCAN+rVV10 single points of a cluster lifted off its slab, with the search for lower states, in our DFT code, 2 runs (4 atoms): 267 to 493 s each on 8 vCPUs (Intel Xeon)."]}